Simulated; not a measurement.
{"series": "Thermal ALD on CoAl(110) from CoCl2", "what_changes": "the co-reactant", "about": "These values are gathered from the members' own records, and the series may have further members that aren't given here. A pair of members is compared in the methods that have both. The methods disagree on it if two put it in opposite orders, each by more than any stated margin, and it's otherwise too close to tell if one is within that margin. Signs are counted likewise. A percentage is null where the mean size is within the margin. Agreement between methods doesn't show that they're right.", "quantities": [{"quantity": "the lowest temperature at which the film grows, limited or not, in K", "methods_and_checks": ["Our own mean-field simulations of thermal ALD on one face of the film, every 25 °C from 50 to 650 °C, with rate constants from plane-wave DFT: rev-vdW-DF2's structures and vibrations, and each functional's single points. Doses are 10 Pa of the precursor for 2 s and 100 Pa of each co-reactant for 10 s. optB88-vdW is close kin to rev-vdW-DF2, and RPBE has no dispersion, which can give a molecule a false barrier to landing. The model has only the film's own surface and buries free carbon only where a quantity says so, so it can miss the decomposition that ends a real window. It assumes that by-products never return, so that an uphill cycle can run, that a dose of Si or B limits itself, and that just one layer of a compound film can react in a cycle, and mixes freely. It also assumes that H and a co-reactant's own species don't crowd the precursor's, though in DFT's layers they do. Many windows rest on that, so a note gives rev-vdW-DF2's value with shared crowding where it differs. Each cycle has its own list of steps, whose choice can change a carbon-bearing precursor's growth hundreds of times, and decide whether there is any. A full layer can jam, since a step's products need their whole size in it, which can give a false lack of growth. Growth can be very sensitive to those sizes: making one residue 7% smaller cut one cycle's a hundredfold, and giving fragments that differ only in H their own sizes, in place of one, moved some onsets by over 200 K, in several functionals alike. Growth counts as the film's where it's near its composition, the precursor doesn't go on depositing with its residues, and no one foreign solid stays favoured, with over one atom a nm² of its foreign elements on the face, through all the doses (in unlimited growth, the precursor's) of the last cycle, or of most of the last ones where they swing. One usually is after some dose, so a real film may be impure. Growth doesn't count as self-limited where a longer dose of the precursor, or of a co-reactant with Al or Zn, was found to raise the deposit steeply, to several layers. All four functionals put every checked deposition from a halide, a carbonyl or RuO4 too far uphill, by about half of its enthalpy's mean size, so a lack of growth, or etching, may be false even where they agree. This model missed our pass mark against published processes (70% of each outcome right, and temperatures within 50 K, better than guessing their median and 75% in order). So did an earlier version, whose cases guided its changes. It ran at its own doses, on flat faces, and is fitted to no case, but wasn't built blind to any. Growth counted, self-limited or not, at any temperature that the paper tried, unless one foreign solid stayed favoured. The figures are rev-vdW-DF2's. Its new cases are too few for a pass. Of 6 processes that grew the metal, it grew it in 3, but all of those are just old cases with one more dose. In 6 that grew an oxide or a nitride, it grew no metal, but nothing else either. For 7 precursors, its temperatures of decomposition were a mean 219 K from the published ones (42% of the absolute temperature; +162 K with its sign), or 120 K (23%; +40 K) if their carbon can become graphite, against 85 K for guessing their median. Many of the published ones are only upper bounds, and one is disputed. On the old cases, which are no test of the changes, it grew the metal in 19 of the 24 that did (RPBE in 4, and rev-vdW-DF2 in 2 if every adsorbate crowds every other), and wrongly in 3 of the 11 that didn't. It was off by 78 K (16%; +58 K) in 18 lowest reported temperatures of growth, against 47 K for guessing, and by 267 K (50%; +255 K) in 8 of decomposition, or 126 K (24%; +37 K) with graphite, against 86 K. Temperatures outside 50 to 650 °C count as those ends, and without graphite 9 of the 15 precursors didn't decompose below 650 °C. Most of the processes that grew the metal burn the ligands of Ru, Rh or Ir, and none confirms the model's growth from a chloride, or of a silicide or an aluminide. The model also missed our pass mark on published processes for Co, Cu, Ni, Pt, W and four nitrides, with no silicide or aluminide among them. They were listed beforehand, but the model was then changed after runs on closely related cycles, and a few weren't calculated. In rev-vdW-DF2 it grew the metal in 13 of 15 that did (7 if every adsorbate crowds every other, and 4 in RPBE), though two of those were only a Cu precursor's own decomposition. The count stayed at 13 until more of nitrogen's steps were added, which made it 14, but that came after these results had been seen, so the gain is no test. It grew the metal in just 2 of 12 more that had been set aside as poorer tests. It grew a conducting nitride in 2 of 10 that did, and only from 450 °C. Of 28 that gave an oxide, another nitride or nothing, it wrongly grew the conductor in 11 (4 with that crowding), and nothing in 14. With O₂ or O₃ as the only co-reactant, all 12 processes of Co, Cu, Ni and W really gave oxides, but it gave the metal in 7. It was off by a mean 122 K (23% of the absolute temperature; +89 K with its sign) in 11 lowest reported temperatures of growth, most of all on the nitrides, against 79 K for guessing their median. In 11 temperatures of decomposition, many only bounds and none on Cu or Ni, it was off by 264 K (51%; +264 K), or 135 K (26%; +84 K) with graphite, against 66 K. Those figures count as 650 °C the 2 that didn't grow below that, and the 7 that didn't decompose (1 with graphite)."], "members": [{"member": "Al(C2H5)3", "note": "None up to 923 K in r²SCAN+rVV10, optB88-vdW and RPBE. With shared crowding, none. How much of it would form wasn't calculated. At 150 °C rev-vdW-DF2 favours solid C after Al(C2H5)3, by 0.88 eV an atom. The model keeps such atoms on top, for another dose to remove, so a real film may be less pure, or that solid. For this halide the functionals may err downhill. rev-vdW-DF2's enthalpy of 1/2 [CoCl2]2(g) → Co(s) + Cl2(g) at 25 °C is 0.99 eV, 40% under ωB97M-V's 1.66 (which uses the metal's measured sublimation), and optB88-vdW's is near it. So their growth, above all by the precursor alone, may be false or begin too cold. Any metal from the precursor by itself grows at this compound face's rates, though it would soon cover the face, so such growth may be false. AlCl3 leaves as fast as its vapour pressure in the model allows at 50 to 75 °C in r²SCAN+rVV10. That rate is an upper bound, and the pressure can be several powers of ten off, so any etching, onset or end of growth there is unsure. In rev-vdW-DF2 CoCl2's dose is over 10,000 times its vapour pressure at 50 to 225 °C, so it would probably just condense there. The model doesn't let it, so any growth there may be false. At 50 °C in r²SCAN+rVV10; 325 to 375 °C in RPBE the cycles don't settle, but swing, and their mean is given. Such swings need the model's uniform layer, and may not be real. In rev-vdW-DF2 at 125 to 400 °C a dose converts or removes nearly all of the main solid in the one layer within reach, so with a deeper reach it might go on.", "rev-vdW-DF2": 423.0}, {"member": "Al(CH3)2Cl and then H2", "note": "With shared crowding, none. At 225 °C rev-vdW-DF2 favours solid CoCl2 after CoCl2, by 0.06 eV an atom; and C after Al(CH3)2Cl, by 1.42 eV an atom; and C after H2, by 0.05 eV an atom. The model keeps such atoms on top, for another dose to remove, so a real film may be less pure, or that solid. For this halide the functionals may err downhill. rev-vdW-DF2's enthalpy of 1/2 [CoCl2]2(g) → Co(s) + Cl2(g) at 25 °C is 0.99 eV, 40% under ωB97M-V's 1.66 (which uses the metal's measured sublimation), and optB88-vdW's is near it. So their growth, above all by the precursor alone, may be false or begin too cold. Any metal from the precursor by itself grows at this compound face's rates, though it would soon cover the face, so such growth may be false. In rev-vdW-DF2 CoCl2's dose is over 10,000 times its vapour pressure at 50 to 225 °C, so it would probably just condense there. The model doesn't let it, so any growth there may be false. Growth counts as self-limited at 650 °C in RPBE, though it's unlimited at a lower temperature. Only thresholds tell the two apart, so it may still rise in step with the dose. At 125 to 150 °C in r²SCAN+rVV10 the cycles don't settle, but swing, and their mean is given. Such swings need the model's uniform layer, and may not be real. In rev-vdW-DF2 at 175 to 400 °C a dose converts or removes nearly all of the main solid in the one layer within reach, so with a deeper reach it might go on.", "optB88-vdW": 448.0, "RPBE": 523.0}, {"member": "Al(CH3)3", "note": "None up to 923 K in rev-vdW-DF2, r²SCAN+rVV10, optB88-vdW and RPBE. How much of it would form wasn't calculated. For this halide the functionals may err downhill. rev-vdW-DF2's enthalpy of 1/2 [CoCl2]2(g) → Co(s) + Cl2(g) at 25 °C is 0.99 eV, 40% under ωB97M-V's 1.66 (which uses the metal's measured sublimation), and optB88-vdW's is near it. So their growth, above all by the precursor alone, may be false or begin too cold. Any metal from the precursor by itself grows at this compound face's rates, though it would soon cover the face, so such growth may be false. In rev-vdW-DF2 CoCl2's dose is over 10,000 times its vapour pressure at 50 to 225 °C, so it would probably just condense there. The model doesn't let it, so any growth there may be false. At 225 to 250 °C in r²SCAN+rVV10; 350 to 400 °C in RPBE the cycles don't settle, but swing, and their mean is given. Such swings need the model's uniform layer, and may not be real. In rev-vdW-DF2 at 225 to 400 °C a dose converts or removes nearly all of the main solid in the one layer within reach, so with a deeper reach it might go on."}, {"member": "Al(CH3)3 and then H2", "note": "None up to 923 K in rev-vdW-DF2 and optB88-vdW. How much of it would form wasn't calculated. For this halide the functionals may err downhill. rev-vdW-DF2's enthalpy of 1/2 [CoCl2]2(g) → Co(s) + Cl2(g) at 25 °C is 0.99 eV, 40% under ωB97M-V's 1.66 (which uses the metal's measured sublimation), and optB88-vdW's is near it. So their growth, above all by the precursor alone, may be false or begin too cold. Any metal from the precursor by itself grows at this compound face's rates, though it would soon cover the face, so such growth may be false. AlCl3 leaves as fast as its vapour pressure in the model allows at 50 °C in r²SCAN+rVV10. That rate is an upper bound, and the pressure can be several powers of ten off, so any etching, onset or end of growth there is unsure. In rev-vdW-DF2 CoCl2's dose is over 10,000 times its vapour pressure at 50 to 225 °C, so it would probably just condense there. The model doesn't let it, so any growth there may be false. Growth counts as self-limited at 350 °C in RPBE, but may not be saturated, since at up to 100 K less the deposit rises steeply with a longer dose. At 125 to 225 °C in r²SCAN+rVV10 the cycles don't settle, but swing, and their mean is given. Such swings need the model's uniform layer, and may not be real. In rev-vdW-DF2 at 225 to 400 °C a dose converts or removes nearly all of the main solid in the one layer within reach, so with a deeper reach it might go on.", "RPBE": 698.0}, {"member": "Al(CH3CH(CH2)CH3)3", "note": "None up to 923 K in rev-vdW-DF2, r²SCAN+rVV10, optB88-vdW and RPBE. For this halide the functionals may err downhill. rev-vdW-DF2's enthalpy of 1/2 [CoCl2]2(g) → Co(s) + Cl2(g) at 25 °C is 0.99 eV, 40% under ωB97M-V's 1.66 (which uses the metal's measured sublimation), and optB88-vdW's is near it. So their growth, above all by the precursor alone, may be false or begin too cold. Any metal from the precursor by itself grows at this compound face's rates, though it would soon cover the face, so such growth may be false. AlCl3 leaves as fast as its vapour pressure in the model allows at 50 °C in rev-vdW-DF2; 50 to 75 °C in r²SCAN+rVV10. That rate is an upper bound, and the pressure can be several powers of ten off, so any etching, onset or end of growth there is unsure. In rev-vdW-DF2 CoCl2's dose is over 10,000 times its vapour pressure at 50 to 225 °C, so it would probably just condense there. The model doesn't let it, so any growth there may be false. At 175 °C in r²SCAN+rVV10 the cycles don't settle, but swing, and their mean is given. Such swings need the model's uniform layer, and may not be real."}, {"member": "Al(N(CH3)2)3 and then H2", "note": "None up to 923 K in RPBE. With shared crowding, none. The cycles already deposit from 448 K in optB88-vdW (solid C), and only the favouring of that solid keeps this from counting. How much of it would form wasn't calculated. At 175 °C rev-vdW-DF2 favours solid CoCl2 after CoCl2, by 0.05 eV an atom; and C after Al(N(CH3)2)3, by 1.14 eV an atom; and AlN after H2, by 0.97 eV an atom. The model keeps such atoms on top, for another dose to remove, so a real film may be less pure, or that solid. For this halide the functionals may err downhill. rev-vdW-DF2's enthalpy of 1/2 [CoCl2]2(g) → Co(s) + Cl2(g) at 25 °C is 0.99 eV, 40% under ωB97M-V's 1.66 (which uses the metal's measured sublimation), and optB88-vdW's is near it. So their growth, above all by the precursor alone, may be false or begin too cold. Any metal from the precursor by itself grows at this compound face's rates, though it would soon cover the face, so such growth may be false. AlCl3 leaves as fast as its vapour pressure in the model allows at 50 °C in optB88-vdW. That rate is an upper bound, and the pressure can be several powers of ten off, so any etching, onset or end of growth there is unsure. In rev-vdW-DF2 CoCl2's dose is over 10,000 times its vapour pressure at 50 to 225 °C, so it would probably just condense there. The model doesn't let it, so any growth there may be false. In rev-vdW-DF2 at 175 to 400 °C a dose converts or removes nearly all of the main solid in the one layer within reach, so with a deeper reach it might go on. Near or below the simulated amounts of Cl*, DFT's layers rebuild the face or react, so their saturation is unsure, and a real face may go on reacting.", "rev-vdW-DF2": 448.0, "optB88-vdW": 623.0}, {"member": "AlCl3 and then H2", "note": "None up to 923 K in rev-vdW-DF2, r²SCAN+rVV10, optB88-vdW and RPBE. For this halide the functionals may err downhill. rev-vdW-DF2's enthalpy of 1/2 [CoCl2]2(g) → Co(s) + Cl2(g) at 25 °C is 0.99 eV, 40% under ωB97M-V's 1.66 (which uses the metal's measured sublimation), and optB88-vdW's is near it. So their growth, above all by the precursor alone, may be false or begin too cold. Any metal from the precursor by itself grows at this compound face's rates, though it would soon cover the face, so such growth may be false. In rev-vdW-DF2 CoCl2's dose is over 10,000 times its vapour pressure at 50 to 225 °C, so it would probably just condense there. The model doesn't let it, so any growth there may be false. Near or below the simulated amounts of Cl*, DFT's layers rebuild the face or react, so their saturation is unsure, and a real face may go on reacting."}, {"member": "AlH(CH3)2", "note": "None up to 923 K in rev-vdW-DF2, r²SCAN+rVV10, optB88-vdW and RPBE. How much of it would form wasn't calculated. For this halide the functionals may err downhill. rev-vdW-DF2's enthalpy of 1/2 [CoCl2]2(g) → Co(s) + Cl2(g) at 25 °C is 0.99 eV, 40% under ωB97M-V's 1.66 (which uses the metal's measured sublimation), and optB88-vdW's is near it. So their growth, above all by the precursor alone, may be false or begin too cold. Any metal from the precursor by itself grows at this compound face's rates, though it would soon cover the face, so such growth may be false. In rev-vdW-DF2 CoCl2's dose is over 10,000 times its vapour pressure at 50 to 225 °C, so it would probably just condense there. The model doesn't let it, so any growth there may be false. At 175 °C in r²SCAN+rVV10, where no growth is given, Co starts to deposit within 200 more cycles, though perhaps not as the pure film. A functional was run so long at one temperature at most, so growth may start late at others too. At 250 °C in rev-vdW-DF2; 250 °C in r²SCAN+rVV10; 275 °C in optB88-vdW; 400 °C in RPBE the cycles don't settle, but swing, and their mean is given. Such swings need the model's uniform layer, and may not be real. In rev-vdW-DF2 at 225 to 400 °C a dose converts or removes nearly all of the main solid in the one layer within reach, so with a deeper reach it might go on."}, {"member": "AlH3(N(CH3)3)", "note": "None up to 923 K in rev-vdW-DF2 and r²SCAN+rVV10. Perhaps lower in RPBE. For this halide the functionals may err downhill. rev-vdW-DF2's enthalpy of 1/2 [CoCl2]2(g) → Co(s) + Cl2(g) at 25 °C is 0.99 eV, 40% under ωB97M-V's 1.66 (which uses the metal's measured sublimation), and optB88-vdW's is near it. So their growth, above all by the precursor alone, may be false or begin too cold. Any metal from the precursor by itself grows at this compound face's rates, though it would soon cover the face, so such growth may be false. AlCl or AlCl3 leaves as fast as its vapour pressure in the model allows at 50 °C in rev-vdW-DF2; 75 °C in r²SCAN+rVV10; 50, 100 and 175 to 200 °C in optB88-vdW. That rate is an upper bound, and the pressure can be several powers of ten off, so any etching, onset or end of growth there is unsure. In rev-vdW-DF2 CoCl2's dose is over 10,000 times its vapour pressure at 50 to 225 °C, so it would probably just condense there. The model doesn't let it, so any growth there may be false. At 50 and 125 °C in optB88-vdW; 100 °C in RPBE the cycles don't settle, but swing, and their mean is given. Such swings need the model's uniform layer, and may not be real. In rev-vdW-DF2 at 100 to 400 °C a dose converts or removes nearly all of the main solid in the one layer within reach, so with a deeper reach it might go on.", "optB88-vdW": 373.0, "RPBE": 323.0}, {"member": "AlI3 and then H2", "note": "For this halide the functionals may err downhill. rev-vdW-DF2's enthalpy of 1/2 [CoCl2]2(g) → Co(s) + Cl2(g) at 25 °C is 0.99 eV, 40% under ωB97M-V's 1.66 (which uses the metal's measured sublimation), and optB88-vdW's is near it. So their growth, above all by the precursor alone, may be false or begin too cold. Any metal from the precursor by itself grows at this compound face's rates, though it would soon cover the face, so such growth may be false. In rev-vdW-DF2 CoCl2's dose is over 10,000 times its vapour pressure at 50 to 225 °C, so it would probably just condense there. The model doesn't let it, so any growth there may be false. In rev-vdW-DF2 at 400 °C a dose converts or removes nearly all of the main solid in the one layer within reach, so with a deeper reach it might go on. Near or below the simulated amounts of Cl*, DFT's layers rebuild the face or react, so their saturation is unsure, and a real face may go on reacting.", "rev-vdW-DF2": 723.0, "optB88-vdW": 773.0, "RPBE": 748.0}]}, {"quantity": "the width of the film's window of self-limited growth up to 400 °C, in K (25 for each temperature in it)", "methods_and_checks": ["Our own mean-field simulations of thermal ALD on one face of the film, every 25 °C from 50 to 650 °C, with rate constants from plane-wave DFT: rev-vdW-DF2's structures and vibrations, and each functional's single points. Doses are 10 Pa of the precursor for 2 s and 100 Pa of each co-reactant for 10 s. optB88-vdW is close kin to rev-vdW-DF2, and RPBE has no dispersion, which can give a molecule a false barrier to landing. The model has only the film's own surface and buries free carbon only where a quantity says so, so it can miss the decomposition that ends a real window. It assumes that by-products never return, so that an uphill cycle can run, that a dose of Si or B limits itself, and that just one layer of a compound film can react in a cycle, and mixes freely. It also assumes that H and a co-reactant's own species don't crowd the precursor's, though in DFT's layers they do. Many windows rest on that, so a note gives rev-vdW-DF2's value with shared crowding where it differs. Each cycle has its own list of steps, whose choice can change a carbon-bearing precursor's growth hundreds of times, and decide whether there is any. A full layer can jam, since a step's products need their whole size in it, which can give a false lack of growth. Growth can be very sensitive to those sizes: making one residue 7% smaller cut one cycle's a hundredfold, and giving fragments that differ only in H their own sizes, in place of one, moved some onsets by over 200 K, in several functionals alike. Growth counts as the film's where it's near its composition, the precursor doesn't go on depositing with its residues, and no one foreign solid stays favoured, with over one atom a nm² of its foreign elements on the face, through all the doses (in unlimited growth, the precursor's) of the last cycle, or of most of the last ones where they swing. One usually is after some dose, so a real film may be impure. Growth doesn't count as self-limited where a longer dose of the precursor, or of a co-reactant with Al or Zn, was found to raise the deposit steeply, to several layers. All four functionals put every checked deposition from a halide, a carbonyl or RuO4 too far uphill, by about half of its enthalpy's mean size, so a lack of growth, or etching, may be false even where they agree. This model missed our pass mark against published processes (70% of each outcome right, and temperatures within 50 K, better than guessing their median and 75% in order). So did an earlier version, whose cases guided its changes. It ran at its own doses, on flat faces, and is fitted to no case, but wasn't built blind to any. Growth counted, self-limited or not, at any temperature that the paper tried, unless one foreign solid stayed favoured. The figures are rev-vdW-DF2's. Its new cases are too few for a pass. Of 6 processes that grew the metal, it grew it in 3, but all of those are just old cases with one more dose. In 6 that grew an oxide or a nitride, it grew no metal, but nothing else either. For 7 precursors, its temperatures of decomposition were a mean 219 K from the published ones (42% of the absolute temperature; +162 K with its sign), or 120 K (23%; +40 K) if their carbon can become graphite, against 85 K for guessing their median. Many of the published ones are only upper bounds, and one is disputed. On the old cases, which are no test of the changes, it grew the metal in 19 of the 24 that did (RPBE in 4, and rev-vdW-DF2 in 2 if every adsorbate crowds every other), and wrongly in 3 of the 11 that didn't. It was off by 78 K (16%; +58 K) in 18 lowest reported temperatures of growth, against 47 K for guessing, and by 267 K (50%; +255 K) in 8 of decomposition, or 126 K (24%; +37 K) with graphite, against 86 K. Temperatures outside 50 to 650 °C count as those ends, and without graphite 9 of the 15 precursors didn't decompose below 650 °C. Most of the processes that grew the metal burn the ligands of Ru, Rh or Ir, and none confirms the model's growth from a chloride, or of a silicide or an aluminide. The model also missed our pass mark on published processes for Co, Cu, Ni, Pt, W and four nitrides, with no silicide or aluminide among them. They were listed beforehand, but the model was then changed after runs on closely related cycles, and a few weren't calculated. In rev-vdW-DF2 it grew the metal in 13 of 15 that did (7 if every adsorbate crowds every other, and 4 in RPBE), though two of those were only a Cu precursor's own decomposition. The count stayed at 13 until more of nitrogen's steps were added, which made it 14, but that came after these results had been seen, so the gain is no test. It grew the metal in just 2 of 12 more that had been set aside as poorer tests. It grew a conducting nitride in 2 of 10 that did, and only from 450 °C. Of 28 that gave an oxide, another nitride or nothing, it wrongly grew the conductor in 11 (4 with that crowding), and nothing in 14. With O₂ or O₃ as the only co-reactant, all 12 processes of Co, Cu, Ni and W really gave oxides, but it gave the metal in 7. It was off by a mean 122 K (23% of the absolute temperature; +89 K with its sign) in 11 lowest reported temperatures of growth, most of all on the nitrides, against 79 K for guessing their median. In 11 temperatures of decomposition, many only bounds and none on Cu or Ni, it was off by 264 K (51%; +264 K), or 135 K (26%; +84 K) with graphite, against 66 K. Those figures count as 650 °C the 2 that didn't grow below that, and the 7 that didn't decompose (1 with graphite)."], "members": [{"member": "Al(C2H5)3", "note": "With shared crowding, 0 K. At 150 °C rev-vdW-DF2 favours solid C after Al(C2H5)3, by 0.88 eV an atom. The model keeps such atoms on top, for another dose to remove, so a real film may be less pure, or that solid. For this halide the functionals may err downhill. rev-vdW-DF2's enthalpy of 1/2 [CoCl2]2(g) → Co(s) + Cl2(g) at 25 °C is 0.99 eV, 40% under ωB97M-V's 1.66 (which uses the metal's measured sublimation), and optB88-vdW's is near it. So their growth, above all by the precursor alone, may be false or begin too cold. Any metal from the precursor by itself grows at this compound face's rates, though it would soon cover the face, so such growth may be false. AlCl3 leaves as fast as its vapour pressure in the model allows at 50 to 75 °C in r²SCAN+rVV10. That rate is an upper bound, and the pressure can be several powers of ten off, so any etching, onset or end of growth there is unsure. In rev-vdW-DF2 CoCl2's dose is over 10,000 times its vapour pressure at 50 to 225 °C, so it would probably just condense there. The model doesn't let it, so any growth there may be false. At 50 °C in r²SCAN+rVV10; 325 to 375 °C in RPBE the cycles don't settle, but swing, and their mean is given. Such swings need the model's uniform layer, and may not be real. In rev-vdW-DF2 at 125 to 400 °C a dose converts or removes nearly all of the main solid in the one layer within reach, so with a deeper reach it might go on.", "r²SCAN+rVV10": 0.0, "optB88-vdW": 0.0, "RPBE": 0.0}, {"member": "Al(CH3)2Cl and then H2", "note": "With shared crowding, 0 K. At 225 °C rev-vdW-DF2 favours solid CoCl2 after CoCl2, by 0.06 eV an atom; and C after Al(CH3)2Cl, by 1.42 eV an atom; and C after H2, by 0.05 eV an atom. The model keeps such atoms on top, for another dose to remove, so a real film may be less pure, or that solid. For this halide the functionals may err downhill. rev-vdW-DF2's enthalpy of 1/2 [CoCl2]2(g) → Co(s) + Cl2(g) at 25 °C is 0.99 eV, 40% under ωB97M-V's 1.66 (which uses the metal's measured sublimation), and optB88-vdW's is near it. So their growth, above all by the precursor alone, may be false or begin too cold. Any metal from the precursor by itself grows at this compound face's rates, though it would soon cover the face, so such growth may be false. In rev-vdW-DF2 CoCl2's dose is over 10,000 times its vapour pressure at 50 to 225 °C, so it would probably just condense there. The model doesn't let it, so any growth there may be false. Growth counts as self-limited at 650 °C in RPBE, though it's unlimited at a lower temperature. Only thresholds tell the two apart, so it may still rise in step with the dose. At 125 to 150 °C in r²SCAN+rVV10 the cycles don't settle, but swing, and their mean is given. Such swings need the model's uniform layer, and may not be real. In rev-vdW-DF2 at 175 to 400 °C a dose converts or removes nearly all of the main solid in the one layer within reach, so with a deeper reach it might go on.", "rev-vdW-DF2": 50.0, "r²SCAN+rVV10": 50.0, "RPBE": 125.0}, {"member": "Al(CH3)3", "note": "For this halide the functionals may err downhill. rev-vdW-DF2's enthalpy of 1/2 [CoCl2]2(g) → Co(s) + Cl2(g) at 25 °C is 0.99 eV, 40% under ωB97M-V's 1.66 (which uses the metal's measured sublimation), and optB88-vdW's is near it. So their growth, above all by the precursor alone, may be false or begin too cold. Any metal from the precursor by itself grows at this compound face's rates, though it would soon cover the face, so such growth may be false. In rev-vdW-DF2 CoCl2's dose is over 10,000 times its vapour pressure at 50 to 225 °C, so it would probably just condense there. The model doesn't let it, so any growth there may be false. At 225 to 250 °C in r²SCAN+rVV10; 350 to 400 °C in RPBE the cycles don't settle, but swing, and their mean is given. Such swings need the model's uniform layer, and may not be real. In rev-vdW-DF2 at 225 to 400 °C a dose converts or removes nearly all of the main solid in the one layer within reach, so with a deeper reach it might go on.", "rev-vdW-DF2": 0.0, "r²SCAN+rVV10": 0.0, "optB88-vdW": 0.0, "RPBE": 0.0}, {"member": "Al(CH3)3 and then H2", "note": "For this halide the functionals may err downhill. rev-vdW-DF2's enthalpy of 1/2 [CoCl2]2(g) → Co(s) + Cl2(g) at 25 °C is 0.99 eV, 40% under ωB97M-V's 1.66 (which uses the metal's measured sublimation), and optB88-vdW's is near it. So their growth, above all by the precursor alone, may be false or begin too cold. Any metal from the precursor by itself grows at this compound face's rates, though it would soon cover the face, so such growth may be false. AlCl3 leaves as fast as its vapour pressure in the model allows at 50 °C in r²SCAN+rVV10. That rate is an upper bound, and the pressure can be several powers of ten off, so any etching, onset or end of growth there is unsure. In rev-vdW-DF2 CoCl2's dose is over 10,000 times its vapour pressure at 50 to 225 °C, so it would probably just condense there. The model doesn't let it, so any growth there may be false. Growth counts as self-limited at 350 °C in RPBE, but may not be saturated, since at up to 100 K less the deposit rises steeply with a longer dose. At 125 to 225 °C in r²SCAN+rVV10 the cycles don't settle, but swing, and their mean is given. Such swings need the model's uniform layer, and may not be real. In rev-vdW-DF2 at 225 to 400 °C a dose converts or removes nearly all of the main solid in the one layer within reach, so with a deeper reach it might go on.", "rev-vdW-DF2": 0.0, "optB88-vdW": 0.0, "RPBE": 0.0}, {"member": "Al(CH3CH(CH2)CH3)3", "note": "For this halide the functionals may err downhill. rev-vdW-DF2's enthalpy of 1/2 [CoCl2]2(g) → Co(s) + Cl2(g) at 25 °C is 0.99 eV, 40% under ωB97M-V's 1.66 (which uses the metal's measured sublimation), and optB88-vdW's is near it. So their growth, above all by the precursor alone, may be false or begin too cold. Any metal from the precursor by itself grows at this compound face's rates, though it would soon cover the face, so such growth may be false. AlCl3 leaves as fast as its vapour pressure in the model allows at 50 °C in rev-vdW-DF2; 50 to 75 °C in r²SCAN+rVV10. That rate is an upper bound, and the pressure can be several powers of ten off, so any etching, onset or end of growth there is unsure. In rev-vdW-DF2 CoCl2's dose is over 10,000 times its vapour pressure at 50 to 225 °C, so it would probably just condense there. The model doesn't let it, so any growth there may be false. At 175 °C in r²SCAN+rVV10 the cycles don't settle, but swing, and their mean is given. Such swings need the model's uniform layer, and may not be real.", "rev-vdW-DF2": 0.0, "r²SCAN+rVV10": 0.0, "optB88-vdW": 0.0, "RPBE": 0.0}, {"member": "Al(N(CH3)2)3 and then H2", "note": "With shared crowding, 0 K. At 175 °C rev-vdW-DF2 favours solid CoCl2 after CoCl2, by 0.05 eV an atom; and C after Al(N(CH3)2)3, by 1.14 eV an atom; and AlN after H2, by 0.97 eV an atom. The model keeps such atoms on top, for another dose to remove, so a real film may be less pure, or that solid. For this halide the functionals may err downhill. rev-vdW-DF2's enthalpy of 1/2 [CoCl2]2(g) → Co(s) + Cl2(g) at 25 °C is 0.99 eV, 40% under ωB97M-V's 1.66 (which uses the metal's measured sublimation), and optB88-vdW's is near it. So their growth, above all by the precursor alone, may be false or begin too cold. Any metal from the precursor by itself grows at this compound face's rates, though it would soon cover the face, so such growth may be false. AlCl3 leaves as fast as its vapour pressure in the model allows at 50 °C in optB88-vdW. That rate is an upper bound, and the pressure can be several powers of ten off, so any etching, onset or end of growth there is unsure. In rev-vdW-DF2 CoCl2's dose is over 10,000 times its vapour pressure at 50 to 225 °C, so it would probably just condense there. The model doesn't let it, so any growth there may be false. In rev-vdW-DF2 at 175 to 400 °C a dose converts or removes nearly all of the main solid in the one layer within reach, so with a deeper reach it might go on. Near or below the simulated amounts of Cl*, DFT's layers rebuild the face or react, so their saturation is unsure, and a real face may go on reacting.", "optB88-vdW": 0.0, "RPBE": 0.0}, {"member": "AlCl3 and then H2", "note": "For this halide the functionals may err downhill. rev-vdW-DF2's enthalpy of 1/2 [CoCl2]2(g) → Co(s) + Cl2(g) at 25 °C is 0.99 eV, 40% under ωB97M-V's 1.66 (which uses the metal's measured sublimation), and optB88-vdW's is near it. So their growth, above all by the precursor alone, may be false or begin too cold. Any metal from the precursor by itself grows at this compound face's rates, though it would soon cover the face, so such growth may be false. In rev-vdW-DF2 CoCl2's dose is over 10,000 times its vapour pressure at 50 to 225 °C, so it would probably just condense there. The model doesn't let it, so any growth there may be false. Near or below the simulated amounts of Cl*, DFT's layers rebuild the face or react, so their saturation is unsure, and a real face may go on reacting.", "rev-vdW-DF2": 0.0, "r²SCAN+rVV10": 0.0, "optB88-vdW": 0.0, "RPBE": 0.0}, {"member": "AlH(CH3)2", "note": "For this halide the functionals may err downhill. rev-vdW-DF2's enthalpy of 1/2 [CoCl2]2(g) → Co(s) + Cl2(g) at 25 °C is 0.99 eV, 40% under ωB97M-V's 1.66 (which uses the metal's measured sublimation), and optB88-vdW's is near it. So their growth, above all by the precursor alone, may be false or begin too cold. Any metal from the precursor by itself grows at this compound face's rates, though it would soon cover the face, so such growth may be false. In rev-vdW-DF2 CoCl2's dose is over 10,000 times its vapour pressure at 50 to 225 °C, so it would probably just condense there. The model doesn't let it, so any growth there may be false. At 175 °C in r²SCAN+rVV10, where no growth is given, Co starts to deposit within 200 more cycles, though perhaps not as the pure film. A functional was run so long at one temperature at most, so growth may start late at others too. At 250 °C in rev-vdW-DF2; 250 °C in r²SCAN+rVV10; 275 °C in optB88-vdW; 400 °C in RPBE the cycles don't settle, but swing, and their mean is given. Such swings need the model's uniform layer, and may not be real. In rev-vdW-DF2 at 225 to 400 °C a dose converts or removes nearly all of the main solid in the one layer within reach, so with a deeper reach it might go on.", "rev-vdW-DF2": 0.0, "r²SCAN+rVV10": 0.0, "optB88-vdW": 0.0, "RPBE": 0.0}, {"member": "AlH3(N(CH3)3)", "note": "For this halide the functionals may err downhill. rev-vdW-DF2's enthalpy of 1/2 [CoCl2]2(g) → Co(s) + Cl2(g) at 25 °C is 0.99 eV, 40% under ωB97M-V's 1.66 (which uses the metal's measured sublimation), and optB88-vdW's is near it. So their growth, above all by the precursor alone, may be false or begin too cold. Any metal from the precursor by itself grows at this compound face's rates, though it would soon cover the face, so such growth may be false. AlCl or AlCl3 leaves as fast as its vapour pressure in the model allows at 50 °C in rev-vdW-DF2; 75 °C in r²SCAN+rVV10; 50, 100 and 175 to 200 °C in optB88-vdW. That rate is an upper bound, and the pressure can be several powers of ten off, so any etching, onset or end of growth there is unsure. In rev-vdW-DF2 CoCl2's dose is over 10,000 times its vapour pressure at 50 to 225 °C, so it would probably just condense there. The model doesn't let it, so any growth there may be false. At 50 and 125 °C in optB88-vdW; 100 °C in RPBE the cycles don't settle, but swing, and their mean is given. Such swings need the model's uniform layer, and may not be real. In rev-vdW-DF2 at 100 to 400 °C a dose converts or removes nearly all of the main solid in the one layer within reach, so with a deeper reach it might go on.", "rev-vdW-DF2": 0.0, "r²SCAN+rVV10": 0.0, "optB88-vdW": 0.0, "RPBE": 0.0}, {"member": "AlI3 and then H2", "note": "For this halide the functionals may err downhill. rev-vdW-DF2's enthalpy of 1/2 [CoCl2]2(g) → Co(s) + Cl2(g) at 25 °C is 0.99 eV, 40% under ωB97M-V's 1.66 (which uses the metal's measured sublimation), and optB88-vdW's is near it. So their growth, above all by the precursor alone, may be false or begin too cold. Any metal from the precursor by itself grows at this compound face's rates, though it would soon cover the face, so such growth may be false. In rev-vdW-DF2 CoCl2's dose is over 10,000 times its vapour pressure at 50 to 225 °C, so it would probably just condense there. The model doesn't let it, so any growth there may be false. In rev-vdW-DF2 at 400 °C a dose converts or removes nearly all of the main solid in the one layer within reach, so with a deeper reach it might go on. Near or below the simulated amounts of Cl*, DFT's layers rebuild the face or react, so their saturation is unsure, and a real face may go on reacting.", "rev-vdW-DF2": 0.0, "r²SCAN+rVV10": 0.0, "optB88-vdW": 0.0, "RPBE": 0.0}]}]}